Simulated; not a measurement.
{"subject": "The ideal tensile strength of the Σ7 (321)[-111] symmetric tilt boundary of Al (fcc), with Ga in place of Al", "series": ["Tensile strength of the Σ7 (321)[-111] symmetric tilt boundary of Al (fcc) with guests, at 3.4 atoms per nm²", "Tensile strength of grain boundaries of Al (fcc) with Ga"], "method": "Plane-wave PAW DFT in VASP 6.6.1 (our patched build, which its runs name), at 0 K, without vibrations or spin–orbit coupling. A periodic bicrystal is stretched along its boundaries' normal, with its width held at the bulk's and no shear strain, and its atoms are relaxed at each step. The strength is the highest normal stress on that path. r²SCAN, PBEsol and RPBE each have a path of their own, on their own lattice and with their own random shaking. The cell is too small for a crack or a dislocation to start locally, so this is an ideal strength, far above a real one. The cell has 52 sites, is 4.9 Å across at its narrowest, and has two equivalent boundaries about 14 Å apart. Their starting form was proposed by a search on potentials, relaxed by DFT in our DFT code, and scaled to VASP's lattice. Strains count from that clean cell's height. Each boundary has one Ga atom for every 0.30 nm², started at the site that was lowest for it in a wider cell, though another may be lower at this coverage. Whether so much would gather there isn't tested. A large guest's path starts compressed, and that of a small one on a site may start stretched. The clean boundary is pulled in the same cell, which may be wider than its smallest repeat, and so weaker. The steps are of 3% strain, until the stress has fallen by a fifth, or for three steps after its highest. A bicrystal goes on past such a fall while it has slid more than it has opened, and for up to six steps after its highest while its stress is rising again. Two more, of 1.5% and 0.75%, then start from the highest point so far, and from any earlier peak that it fell a fifth from. Each step's start is shaken by 0.02 Å, and relaxed without symmetry, by an optimiser of ours, to 0.008 eV/Å, or until its stress is 30% under the highest. So a stress that is marked as not fully relaxed shows only where we stopped, and might have fallen to nothing. No test for saddles follows, and the highest point usually lies slightly past an instability. The datasets are Al and Ga_d, the cutoff is 450 eV, and the Gaussian smearing is 0.15 eV. The bicrystal's mesh is 7×9×2. Stresses are corrected for the basis's own (Pulay) stress, which was found from the bulk's energies, and is +0.0 GPa in r²SCAN. The k-points that are listed for the lattice's runs are counted before the crystal's symmetry reduced them. The paths have no spin.", "known_errors": "In our tests, other shaking and a finer k-mesh changed 15 strengths of six boundaries by a median 2%, but one by over 10% (Cu with Bi), and moved Cu's stresses before the peak by up to 9% of its strength, and Al's by about 5%. Merely rerunning an Ir boundary that rearranges changed its strength by up to 12%. Doubling the cell's narrow side lowered the strength of Mo's Σ5 (310) by 11%, and made the Σ3 (111) of Mo and W give way sooner too, but didn't change that of NiAl's Σ5 (310). A second code, our DFT code, with the unstretched cell's height and shear relaxed, gave seven r²SCAN strengths from 5% lower to 0.5% higher. ", "lab_check": "This sort passed its lab check, of the sign of a guest's effect in metals, but with no margin. By the median of two or three boundaries, r²SCAN had the right sign for 36 of 37 pairs of guest and metal that mechanical tests find embrittled, and for 4 of 6 that they find strengthened. Three of those six changes are within 2% of zero, and it wrongly has Th weaken Ir by about 30%. Two more pairs had too few values. Most of the measurements are loose, and the strengths' sizes are unchecked.", "doubts": ["Some of these results are doubtful; see the notes after them."], "the_clean_boundary": {"strain_percent_and_stress_GPa": {"r²SCAN": [[0.0], [6.0], [9.0, 7.1], [12.0, 8.4], [15.0, 9.4], [16.5, 9.4], [17.25, 6.2, "not fully relaxed"], [18.0, 6.5, "not fully relaxed"], [21.0, 6.0, "not fully relaxed"], [24.0, 6.3, "not fully relaxed"]], "PBEsol": [[0.0], [6.0], [9.0, 6.9], [12.0, 8.2], [15.0, 9.0], [18.0, 9.4], [18.75, 9.6], [19.5, 6.3, "not fully relaxed"], [21.0, 6.5, "not fully relaxed"]], "RPBE": [[0.0], [6.0], [9.0, 6.2], [12.0, 7.1], [15.0, 7.9], [15.75, 8.1], [16.5, 7.2], [18.0, 7.5], [21.0, 6.4], [24.0, 6.5], [27.0, 5.5, "not fully relaxed"]]}, "strength_GPa": {"r²SCAN": 9.4, "PBEsol": 9.6, "RPBE": 8.1}, "r²SCAN_at_the_highest_stress": {"mean_sideways_stress_GPa": 6.3, "shear_stress_on_the_plane_GPa": 0.0}, "r²SCAN_structures": {"most_stretched_bond": {"atoms": "Al–Al", "length_A": {"at_0_percent": 2.94, "at_the_highest_stress": 4.41}, "its_nearer_atom_from_a_boundary_A": 0.7}, "roomiest_hole": {"at_0_percent": {"radius_to_the_nearest_nucleus_A": 2.2, "that_atom's_first_distance_from_a_boundary_A": 1}, "at_the_highest_stress": {"radius_to_the_nearest_nucleus_A": 2.4, "that_atom's_first_distance_from_a_boundary_A": 2}, "at_24_percent_not_fully_relaxed": {"radius_to_the_nearest_nucleus_A": 3.4, "that_atom's_first_distance_from_a_boundary_A": 1}}, "largest_sideways_slip_between_neighbours_A": {"at_the_highest_stress": 0.7, "at_24_percent_not_fully_relaxed": 2.2}}}, "the_boundary_with_Ga": {"strain_percent_and_stress_GPa": {"r²SCAN": [[0.0], [3.7], [6.0, 5.6], [9.0, 6.8], [12.0, 7.2], [15.0, 8.1], [18.0, 8.9], [18.75, 9.1], [19.5, 6.5], [21.0, 6.8], [24.0, 7.7], [27.0, 6.2, "not fully relaxed"]], "PBEsol": [[0.0, 0.5], [3.5], [6.0], [9.0, 6.9], [12.0, 8.2], [15.0, 7.9], [18.0, 8.6], [21.0, 9.1], [21.75, 9.2], [22.5, 6.0, "not fully relaxed"], [24.0, 7.6], [27.0, 7.9], [30.0, 6.4, "not fully relaxed"]], "RPBE": [[0.0], [2.8], [6.0, 4.6], [9.0, 5.5], [12.0, 5.9], [15.0, 6.9], [16.5, 7.3], [17.25, "not fully relaxed"], [18.0, 4.6, "not fully relaxed"]]}, "last_stress_before_it_first_gave_way_GPa": {"PBEsol": 8.2}, "strength_GPa": {"r²SCAN": 9.1, "PBEsol": 9.2, "RPBE": 7.3}, "r²SCAN_at_the_highest_stress": {"mean_sideways_stress_GPa": 6.3, "shear_stress_on_the_plane_GPa": 0.0}, "r²SCAN_structures": {"most_stretched_bond": {"atoms": "Al–Ga", "length_A": {"at_0_percent": 2.7, "at_the_highest_stress": 4.53}, "its_nearer_atom_from_a_boundary_A": 0.5}, "roomiest_hole": {"at_0_percent": {"radius_to_the_nearest_nucleus_A": 2.1, "that_atom's_first_distance_from_a_boundary_A": 1}, "at_the_highest_stress": {"radius_to_the_nearest_nucleus_A": 2.6, "that_atom's_first_distance_from_a_boundary_A": 1}, "at_27_percent_not_fully_relaxed": {"radius_to_the_nearest_nucleus_A": 3.2, "that_atom's_first_distance_from_a_boundary_A": 1}}, "largest_sideways_slip_between_neighbours_A": {"at_the_highest_stress": 1.7, "at_27_percent_not_fully_relaxed": 2.4}}}, "result": {"strength_GPa": {"r²SCAN": 9.1, "PBEsol": 9.2, "RPBE": 7.3}, "change_from_the_clean_boundary_percent": {"r²SCAN": -3.6, "PBEsol": -3.5, "RPBE": -9.4}, "agreement": "The methods span 21% of the highest strength. In r²SCAN, PBEsol and RPBE it's within 10% of the clean boundary, which is too close to tell. In r²SCAN, PBEsol and RPBE a boundary rearranged before its highest stress, so that comparison is less sure."}, "structure": {"about": "The bicrystal at its highest stress, relaxed in r²SCAN, in Cartesian Å. Its boundaries began near 0.5 and 0.0 of its height.", "cell": [[4.606, 4.308, 0.0], [-2.303, 4.308, 0.0], [0.0, 0.0, 33.958]], "atoms": ["Al 0.47 0.84 1.43", "Al -2.09 2.15 1.01", "Al 2.95 4.02 2.72", "Al 0.64 5.55 3.14", "Al 0.60 2.77 3.80", "Al -1.66 4.34 4.46", "Al 2.89 5.86 5.04", "Al 2.90 3.07 5.58", "Al 0.61 4.60 6.20", "Al 0.60 1.82 6.78", "Al -1.71 3.35 7.39", "Al 2.90 4.88 7.94", "Al 0.58 6.43 8.55", "Al 0.58 3.66 9.12", "Al 0.58 0.89 9.74", "Al -1.73 2.40 10.29", "Al 2.88 3.95 10.93", "Al 0.58 5.47 11.48", "Al 0.55 2.68 12.05", "Al -1.74 4.23 12.64", "Al 2.84 5.77 13.36", "Al 2.83 3.00 13.85", "Al 0.99 4.83 15.39", "Al 0.63 1.80 15.00", "Al -1.62 3.33 15.60", "Al 1.86 7.78 18.41", "Al 4.41 6.47 18.00", "Al -0.64 4.60 19.71", "Al 1.67 3.07 20.14", "Al 1.72 5.86 20.79", "Al 3.98 4.29 21.44", "Al -0.58 2.77 22.03", "Al -0.58 5.56 22.57", "Al 1.71 4.03 23.19", "Al 1.71 6.81 23.77", "Al 4.02 5.28 24.37", "Al -0.59 3.74 24.93", "Al 1.73 2.20 25.54", "Al 1.73 4.97 26.10", "Al 1.73 7.74 26.72", "Al 4.05 6.22 27.28", "Al -0.56 4.68 27.91", "Al 1.73 3.16 28.46", "Al 1.76 5.94 29.04", "Al 4.06 4.40 29.62", "Al -0.53 2.85 30.34", "Al -0.51 5.62 30.83", "Al 1.33 3.80 32.36", "Al 1.69 6.82 31.97", "Al 3.94 5.29 32.57", "Ga 1.87 4.96 17.99", "Ga 0.45 3.65 1.00"]}, "notes_on_the_results": {"doubts": ["In r²SCAN and RPBE, the boundary with Ga left its starting form before its highest stress, as neighbours slid by over 1 Å, so that is a rearranged structure's.", "In PBEsol, the boundary with Ga gave way in part before its highest stress, so that is a rearranged structure's, and may depend much on the steps and the shaking."]}, "run_times": ["r²SCAN stresses of the perfect crystal, for its lattice, in VASP (1 atoms): 55 s on 16 vCPUs (AMD EPYC).", "PBEsol stresses of the perfect crystal, for its lattice, in VASP (1 atoms): 21 s on 16 vCPUs (AMD EPYC).", "RPBE stresses of the perfect crystal, for its lattice, in VASP (1 atoms): 25 s on 16 vCPUs (Intel Xeon).", "r²SCAN relaxation in VASP, 23 runs (52 atoms): 1,430 to 11,006 s each on 32 vCPUs (AMD EPYC, Intel Xeon).", "PBEsol relaxation in VASP, 23 runs (52 atoms): 575 to 6,210 s each on 32 vCPUs (AMD EPYC, Intel Xeon).", "RPBE relaxation in VASP, 21 runs (52 atoms): 629 to 5,815 s each on 32 vCPUs (AMD EPYC, Intel Xeon)."]}